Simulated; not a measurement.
{"material": "F-43m NiMnSb(110) on Fddd Ag₂SO₄(011)", "family": "metals on semiconductors and insulators", "design": {"substrate": "Ag2SO4", "film": "NiMnSb", "fit": 1}, "method": "One abrupt interface between two stoichiometric slabs in vacuum, at 0 K, with the film strained to the substrate. Indices are on the axes of each space group's standard setting. Each crystal was relaxed beforehand in r²SCAN+rVV10 in VASP. The learned potential PET-MAD ranked its faces and endings, and with D3 chose the arrangement, and but for magnetic metals and some other magnets set the film's thinning and inner displacements and each slab's far face, which DFT holds as they are. r²SCAN+rVV10 in our DFT code (PAW, 480 eV, dipole correction) relaxed up to 6 Å on each side of the interface, and the same atoms of each slab alone, for up to three pairs of endings. The values are those of the pair with the highest work of separation less the cost of its two cuts, which is the potential's less what the bare slabs gain in DFT. Band edges are those of the unstrained bulk crystals in HSE06, plus any spin–orbit shift from r²SCAN in VASP, lined up by the atoms' potentials in each slab's middle, and followed to the interface along any field there.", "check_against_measurements": {"summary": "The barriers were compared with published measurements on 249 pairs, whatever face was measured and with a pair's two barriers related by its measured gap, and were 0.45 eV off for electrons and 0.53 for holes (root mean square), with the largest misses on wide gaps. Their differences between two substrates under one metal beat predicting none, though for electrons only narrowly without the gaps of over 5 eV, but those between two metals on one substrate didn't: they were 0.44 eV off against 0.38, though 70% of those measured at 0.2 eV or more had the right sign. The works were compared with those of 62 pairs, mostly from liquid drops on ceramics or glass and then raised by 28% (the median by which the solid metals' calculated surface energies exceed their liquids' measured surface tensions), and were 0.76 J/m² too high on average, most of all on nitrides, SiC and diamond, and their differences were worse than predicting none (1.04 against 0.54 J/m²). The dipole is unchecked. Where two metals' barriers were calculated to differ by 0.65 eV or more, the measured difference was typically a third of that, so a ranking of metals is the calculation's, and may not hold in real contacts. The 25 electron barriers that were calculated at 0.6 eV or less, with 1.5 eV or more for holes, were 0.5 eV too low on average. About a fifth of the library was added after this comparison: most of its magnets, ordered alloys and semimetals, every crystal of over 24 atoms, and those with Pr, Nd or a noble gas. Eleven electron barriers with those metals, seven of them Cr's, were then 0.77 eV off, or 0.43 without Cr on BN, which was 2.2 eV too low. Three more were stopped unfinished.", "properties": {"electron barrier": {"bar": "missed, with an error in a change of substrate of 0.63 eV, against a bar of 0.40 and 1.31 for predicting no change", "least_change_taken_as_resolved": "0.65 eV"}, "hole barrier": {"bar": "missed, with an error in a change of substrate of 0.80 eV, against a bar of 0.40 and 1.71 for predicting no change", "least_change_taken_as_resolved": "0.8 eV"}}, "failed": {"a barrier's change between two metals on one substrate": "an error of 0.44 eV, against a bar of 0.40 and 0.38 for predicting no change", "work of separation": "an error in a change of 1.04 J/m², against a bar of 0.45 and 0.54 for predicting no change"}}, "known_limit": "Against measurements of liquid metals on crystals with a gap, this method's works of separation did worse than predicting no change. They are those of ideal, clean faces, and can be many times the measured ones, above all on diamond, SiC and nitrides. Our DFT code often warns that a k-mesh, which is shifted off Γ, lacks the crystal's symmetry. For 107 bulk crystals with that warning, the HSE06 gaps were within 0.1 eV of VASP's. Its effect on the slabs is untested.", "warnings": ["r²SCAN often makes a magnetic metal's moments too large, as it may NiMnSb's.", "Nothing tests how far the two crystals would react in time, or whether this interface could be grown. Other faces, endings or oxygen contents can give very different values."], "substrate": {"formula": "Ag2SO4", "space_group": "Fddd", "lattice_lengths_A": [5.774, 10.155, 12.617], "face": "(011)", "cells_in_the_ending": 1, "outer_planes_before_relaxing": "Ag₂O₂, S₂O₄ at 1.4 Å, Ag₂O₂ at 2.8 Å", "on_the_relaxed_bare_face": "each element's outermost atom lies at a depth of 0.0 Å for O, 0.4 Å for Ag and 1.2 Å for S", "hse06_gap_eV": 3.16, "r2scan_rvv10_gap_without_spin_orbit_coupling_eV": 1.77, "spin_orbit_coupling_included": true, "bare_ionisation_energy_eV": 7.05, "bare_electron_affinity_eV": 3.88}, "film": {"formula": "NiMnSb", "space_group": "F-43m", "lattice_lengths_A": [5.867, 5.867, 5.867], "face": "(110)", "cells_in_the_ending": 1, "outer_planes_before_relaxing": "NiMnSb, NiMnSb at 2.1 Å", "on_the_relaxed_bare_face": "each element's outermost atom lies at a depth of 0.0 Å for Sb, 0.2 Å for Mn and 0.2 Å for Ni", "note": "The lattice lengths are the unstrained crystal's, and the bare levels the strained film's.", "bare_work_function_eV": 4.55}, "fit": "2 cells of NiMnSb(110) on 1 of Ag₂SO₄(011), with [001] along [100], in 46.8 Å² and 106 atoms; the film is strained by −1.6% and −2.4% in the plane and +2.2% along its normal", "values": {"electron_barrier_eV": 1.01, "hole_barrier_eV": 2.16, "work_of_separation_J_per_m2": 1.4, "shortest_distance_across_A": 2.02, "interface_dipole_eV": -0.35}, "standard_errors": {}, "definitions": {"electron_barrier_eV": "The substrate's conduction edge less the Fermi level.", "hole_barrier_eV": "The Fermi level less the substrate's valence edge.", "work_of_separation_J_per_m2": "The energy to part the interface into two relaxed slabs, with the film still strained.", "shortest_distance_across_A": "The shortest distance between an atom of the substrate and one of the film.", "interface_dipole_eV": "How far joining raises the film's levels against the substrate's, from where a common vacuum level puts them."}, "search": ["the learned potential PET-MAD, with D3's dispersion, relaxed 32 placings, and has a work of separation of 1.73 J/m² for this one", "Ag₂SO₄ ends, before relaxing and in one cell of its face, in Ag₂O₂, S₂O₄ at 1.4 Å, Ag₂O₂ at 2.8 Å", "NiMnSb ends, before relaxing and in one cell of its face, in NiMnSb, NiMnSb at 2.1 Å", "the potential has no spin, and was given Ti in place of Mn", "in the search, magnetic NiMnSb kept its bulk's structure throughout"], "other_endings": [], "bonding": "shortest distance across 2.02 Å (Mn–O, the film's atom first); contacts within 1.17 times their covalent radii and 0.7 Å of both atoms' shortest: Mn–O 4.3 per nm² at 2.02–2.04 Å, Ni–Ag 2.1 per nm² at 2.54 Å, Sb–Ag 8.6 per nm² at 2.76–2.84 Å", "magnetism": ["bulk NiMnSb is ferromagnetic, with 3.9 µB on Mn and 4.0 µB for each formula unit, which came lowest from 9 collinear starts in VASP's r²SCAN before it was relaxed, by 77 meV for each magnetic atom; longer and non-collinear orders weren't tried, and the real crystal's may differ", "in our DFT code's spheres, which differ from VASP's, its magnetic atoms nearest the interface have 3.5 to 3.6 µB on Mn, against 4.0 µB on Mn at the bare face; inside the slab they have 3.8 µB on Mn", "with spins started as in the bulk, the joined cell has 49.0 µB, and its parts 49.2"], "moments_of_the_structures_atoms_bohr_magnetons": [0.0, 0.0, -0.0, -0.0, 0.0, 0.0, 0.0, 0.0, -0.0, -0.0, 0.0, 0.0, 0.0, 0.0, 0.0, -0.0, -0.0, -0.0, 0.0, 0.0, 0.0, 0.0, 0.0, 0.0, 0.0, 0.0, 0.0, 0.0, 0.0, 0.0, 0.0, 0.0, 0.0, 0.0, 0.0, 0.0, 0.0, 0.0, 0.0, 0.0, 0.0, 0.0, 0.0, 0.0, 0.0, 0.0, 0.0, 0.0, 0.0, 0.0, 0.0, 0.0, 0.0, 0.0, 0.0, -0.0, 0.0, -0.0, 0.0, 0.0, 0.0, -0.0, 0.0, 0.0, 0.0, 0.0, 0.03, 0.03, -0.01, -0.01, 3.96, 0.14, -0.1, 3.81, 0.19, -0.04, 3.81, 0.22, -0.06, 3.8, 0.23, -0.06, 3.85, 0.12, -0.05, 3.57, 0.23, -0.07, 3.96, 0.14, -0.1, 3.81, 0.19, -0.04, 3.81, 0.22, -0.06, 3.79, 0.23, -0.06, 3.81, 0.11, -0.04, 3.54, 0.19, -0.07], "structure": {"cell_A": [[5.774, 0.0, 0.0], [0.0, 8.098, 0.0], [0.0, 0.0, 44.8]], "symbols": "Ag Ag O O O O S S O O O O Ag Ag Ag Ag O O O O S S O O O O Ag Ag Ag Ag O O O O S S O O O O Ag Ag Ag Ag O O O O S S O O O O Ag Ag Ag Ag O O O O S S O O O O Ag Ag Mn Ni Sb Mn Ni Sb Mn Ni Sb Mn Ni Sb Mn Ni Sb Mn Ni Sb Mn Ni Sb Mn Ni Sb Mn Ni Sb Mn Ni Sb Mn Ni Sb Mn Ni Sb", "substrate_atoms": 70, "positions_from_the_learned_potential_A": [[1.54, 1.27, 7.24], [5.65, 5.32, 7.24], [3.51, 0.46, 6.87], [3.68, 4.51, 6.87], [1.92, 5.9, 7.82], [5.27, 1.86, 7.81], [4.42, 0.64, 8.02], [2.78, 4.69, 8.02], [5.3, 7.56, 8.17], [1.9, 3.51, 8.18], [3.56, 4.87, 9.29], [3.64, 0.82, 9.29], [5.6, 3.49, 9.54], [1.59, 7.54, 9.54], [4.36, 6.72, 10.54], [2.85, 2.67, 10.54], [0.59, 5.38, 10.83], [0.85, 1.33, 10.83], [4.93, 2.67, 11.91], [2.29, 6.72, 11.91], [1.44, 5.5, 12.05], [5.77, 1.45, 12.05], [2.29, 4.29, 12.19], [4.93, 0.24, 12.19], [0.84, 1.58, 13.26], [0.6, 5.63, 13.26], [2.89, 0.3, 13.48], [4.33, 4.35, 13.48], [1.44, 3.47, 14.57], [5.77, 7.52, 14.57], [3.49, 2.19, 14.79], [3.73, 6.24, 14.79], [2.04, 7.58, 15.87], [5.17, 3.53, 15.87], [4.33, 2.32, 16.0], [2.89, 6.37, 16.0], [5.17, 1.11, 16.14], [2.04, 5.15, 16.14], [3.73, 6.49, 17.22], [3.49, 2.44, 17.22], [5.77, 5.21, 17.44], [1.44, 1.16, 17.44], [4.33, 0.29, 18.52], [2.89, 4.34, 18.52], [0.6, 7.11, 18.74], [0.84, 3.06, 18.74], [4.93, 4.4, 19.82], [2.29, 0.35, 19.82], [1.44, 7.23, 19.96], [5.77, 3.18, 19.96], [2.29, 6.02, 20.1], [4.93, 1.97, 20.1], [0.84, 3.32, 21.18], [0.59, 7.32, 21.18], [2.93, 2.2, 21.31], [4.24, 6.11, 21.4], [1.16, 5.37, 22.56], [0.05, 1.12, 22.34], [3.13, 4.13, 22.97], [3.95, 7.84, 23.09], [2.2, 1.33, 23.61], [5.06, 5.17, 24.02], [4.15, 3.99, 24.01], [2.89, 0.08, 24.04], [4.92, 2.75, 23.78], [1.95, 7.08, 24.26], [3.58, 0.44, 25.36], [3.5, 3.88, 25.36], [4.98, 6.35, 25.99], [0.73, 2.25, 25.26], [0.74, 6.28, 37.93], [5.07, 4.26, 37.93], [3.63, 6.28, 37.93], [3.63, 4.26, 35.81], [2.19, 6.28, 35.81], [0.74, 4.26, 35.81], [0.74, 6.28, 33.69], [5.07, 4.26, 33.69], [3.63, 6.28, 33.69], [3.63, 4.26, 31.57], [2.19, 6.28, 31.57], [0.74, 4.26, 31.57], [0.74, 6.28, 29.45], [5.07, 4.26, 29.45], [3.63, 6.28, 29.45], [3.63, 4.26, 27.33], [2.19, 6.28, 27.33], [0.74, 4.26, 27.33], [0.74, 2.23, 37.93], [5.07, 0.21, 37.93], [3.63, 2.23, 37.93], [3.63, 0.21, 35.81], [2.19, 2.23, 35.81], [0.74, 0.21, 35.81], [0.74, 2.23, 33.69], [5.07, 0.21, 33.69], [3.63, 2.23, 33.69], [3.63, 0.21, 31.57], [2.19, 2.23, 31.57], [0.74, 0.21, 31.57], [0.74, 2.23, 29.45], [5.07, 0.21, 29.45], [3.63, 2.23, 29.45], [3.63, 0.21, 27.33], [2.19, 2.23, 27.33], [0.74, 0.21, 27.33]], "relaxed_positions_A": [[1.54, 1.27, 7.24], [5.65, 5.32, 7.24], [3.51, 0.46, 6.87], [3.68, 4.51, 6.87], [1.92, 5.9, 7.82], [5.27, 1.86, 7.81], [4.42, 0.64, 8.02], [2.78, 4.69, 8.02], [5.3, 7.56, 8.17], [1.9, 3.51, 8.18], [3.56, 4.87, 9.29], [3.64, 0.82, 9.29], [5.6, 3.49, 9.54], [1.59, 7.54, 9.54], [4.36, 6.72, 10.54], [2.85, 2.67, 10.54], [0.59, 5.38, 10.83], [0.85, 1.33, 10.83], [4.93, 2.67, 11.91], [2.29, 6.72, 11.91], [1.44, 5.5, 12.05], [5.77, 1.45, 12.05], [2.29, 4.29, 12.19], [4.93, 0.24, 12.19], [0.84, 1.58, 13.26], [0.6, 5.63, 13.26], [2.89, 0.3, 13.48], [4.33, 4.35, 13.48], [1.44, 3.47, 14.57], [5.77, 7.52, 14.57], [3.49, 2.19, 14.79], [3.73, 6.24, 14.79], [2.04, 7.58, 15.87], [5.17, 3.53, 15.87], [4.33, 2.32, 16.0], [2.89, 6.37, 16.0], [5.17, 1.11, 16.14], [2.04, 5.15, 16.14], [3.73, 6.49, 17.22], [3.49, 2.44, 17.22], [5.77, 5.21, 17.44], [1.44, 1.16, 17.44], [4.33, 0.29, 18.52], [2.89, 4.34, 18.52], [0.6, 7.11, 18.74], [0.84, 3.06, 18.74], [4.93, 4.4, 19.82], [2.29, 0.35, 19.82], [1.44, 7.23, 19.96], [5.77, 3.18, 19.96], [2.29, 6.02, 20.1], [4.93, 1.97, 20.1], [0.84, 3.32, 21.17], [0.59, 7.34, 21.17], [2.9, 2.07, 21.41], [4.27, 6.05, 21.44], [1.21, 5.33, 22.61], [-0.04, 1.11, 22.39], [3.2, 4.03, 22.79], [3.75, 7.9, 22.86], [2.01, 1.25, 23.69], [4.96, 5.24, 23.93], [4.13, 4.0, 23.94], [2.83, 0.04, 24.0], [5.0, 2.81, 23.83], [1.99, 6.96, 24.26], [3.67, 0.36, 25.2], [3.35, 3.94, 25.21], [5.19, 6.37, 25.94], [0.71, 2.25, 25.44], [0.75, 6.29, 37.92], [5.09, 4.27, 37.92], [3.64, 6.29, 37.92], [3.64, 4.27, 35.8], [2.2, 6.29, 35.8], [0.75, 4.27, 35.8], [0.75, 6.29, 33.68], [5.09, 4.27, 33.68], [3.64, 6.29, 33.68], [3.66, 4.27, 31.55], [2.22, 6.29, 31.57], [0.73, 4.27, 31.58], [0.81, 6.29, 29.48], [5.09, 4.27, 29.46], [3.65, 6.29, 29.44], [3.68, 4.24, 27.21], [2.26, 6.29, 27.4], [0.74, 4.29, 27.37], [0.75, 2.24, 37.92], [5.09, 0.22, 37.92], [3.64, 2.24, 37.92], [3.64, 0.22, 35.8], [2.2, 2.24, 35.8], [0.75, 0.22, 35.8], [0.75, 2.24, 33.68], [5.09, 0.22, 33.68], [3.64, 2.24, 33.68], [3.66, 0.22, 31.56], [2.21, 2.24, 31.59], [0.73, 0.21, 31.58], [0.77, 2.25, 29.52], [5.09, 0.22, 29.48], [3.64, 2.24, 29.47], [3.67, 0.25, 27.23], [2.18, 2.24, 27.52], [0.75, 0.2, 27.4]], "largest_force_eV_per_A": 0.072}, "run_times": ["structure search with the learned potential PET-MAD and D3 (106 atoms): 270 s on 16 vCPUs (Intel Xeon).", "r²SCAN+rVV10 potentials and edges of a bulk crystal in our DFT code (14 atoms): 7 s on 16 vCPUs (AMD EPYC).", "HSE06 band edges of a bulk crystal in our DFT code (14 atoms): 24 s on 16 vCPUs (AMD EPYC).", "r²SCAN+rVV10 relaxation of a slab in our DFT code, 3 runs (36 to 106 atoms): 44 to 1,293 s each on 16 vCPUs (AMD EPYC).", "r²SCAN+rVV10 single point of a slab in our DFT code (106 atoms): 445 s on 60 vCPUs (Intel Xeon).", "r²SCAN+rVV10 single point of a slab in our DFT code, 2 runs (36 to 70 atoms): 57 to 58 s each on 16 vCPUs (AMD EPYC)."]}